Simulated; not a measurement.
{"formula": "PtRh2S4", "space_group": "Fd-3m", "property": "Bader charges", "method": {"name": "r²SCAN, with Bader's analysis of the density", "program": "our DFT code", "known_error": "In our tests on over 100 crystals, our DFT code's and VASP's mean charges of an element differed by 0.01 e in the median, and by about 0.3 e at most, in perchlorates, where our DFT code's match a calculation with all the electrons."}, "notes": ["A Bader charge is not an oxidation state: in a salt it's usually smaller, and in an alloy it also counts how the atoms share the space.", "Our own script averages the atoms' charges, and gives any maximum of the density on a bond between two like atoms of a non-metal or metalloid to those atoms.", "Electrons between the atoms, as in an electride, count as an atom's unless the density has a maximum there.", "The values leave out spin–orbit coupling."], "values": {"mean_charges_e": {"Pt": 0.22, "Rh": 0.58, "S": -0.34}, "mean_basin_volumes_Å3": {"Pt": 21.8, "Rh": 13.8, "S": 17.7}}, "structure": {"origin_choice": 2, "cell": {"a": 9.865}, "sites": [["Pt", "8a", 0.125, 0.125, 0.125], ["Rh", "16d", 0.5, 0.5, 0.5], ["S", "32e", 0.2602, 0.2602, 0.2602]], "relaxed_in": "r²SCAN", "starting_structure": "a guess, made by putting other elements into another crystal's structure, and relaxing or resizing it with learned potentials"}, "ground_state": {"method": "r²SCAN", "program": "our DFT code", "energy_above_hull_meV_per_atom": 86, "magnetic_order": "none"}, "run_times": {"this_property": ["Our DFT code, r²SCAN single point with Bader charges (14 atoms, 7×7×7 k-mesh): 21 s on 4 vCPUs (AMD EPYC)."]}}